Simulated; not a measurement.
{"material": "Pca2₁ ZrO₂(210) on I-42d CuGaS₂(101)", "family": "junctions of semiconductors and insulators", "design": {"substrate": "CuGaS2", "film": "ZrO2 Pca2_1", "fit": 1}, "method": "One abrupt interface between two stoichiometric slabs in vacuum, at 0 K, with the film strained to the substrate. Indices are on the axes of each space group's standard setting. Each crystal was relaxed beforehand in r²SCAN+rVV10 in VASP. The learned potential PET-MAD ranked its faces and endings, and with D3 chose the arrangement, and but for magnetic metals and some other magnets set the film's thinning and inner displacements and each slab's far face, which DFT holds as they are. r²SCAN+rVV10 in our DFT code (PAW, 480 eV, dipole correction) relaxed up to 6 Å on each side of the interface, and the same atoms of each slab alone, for up to three pairs of endings. The values are those of the pair with the highest work of separation less the cost of its two cuts, which is the potential's less what the bare slabs gain in DFT. Band edges are those of the unstrained bulk crystals in HSE06, plus any spin–orbit shift from r²SCAN in VASP, lined up by the atoms' potentials in each slab's middle, and followed to the interface along any field there.", "check_against_measurements": {"summary": "The valence offsets were compared with published measurements on 103 pairs, whatever face was measured, and the conduction offsets on 40, many of them derived from measured gaps. They were 0.91 and 0.93 eV off (root mean square). Half of the valence offsets were within 0.38 eV, but 19 missed by over 1 eV, and the worst by 3.9 eV. Sorted afterwards, those with a face that is said to be made neutral by a partly filled plane, or with a warning of a field, did no better than predicting no change, and those with a gap of over 6 eV were about 1.2 eV off. The work and the dipole are unchecked. About a fifth of the library was added after this comparison: most of its magnets, ordered alloys and semimetals, every crystal of over 24 atoms, and those with Pr, Nd or a noble gas.", "properties": {"valence offset": {"bar": "missed, with a mean error in a change of 0.92 eV, against a bar of 0.35 and 1.76 for predicting no change", "least_change_taken_as_resolved": "0.95 eV"}, "conduction offset": {"bar": "missed, with a mean error in a change of 0.70 eV, against a bar of 0.35 and 1.42 for predicting no change", "least_change_taken_as_resolved": "0.95 eV"}}}, "known_limit": "Our DFT code often warns that a k-mesh, which is shifted off Γ, lacks the crystal's symmetry. For 107 bulk crystals with that warning, the HSE06 gaps were within 0.1 eV of VASP's. Its effect on the slabs is untested.", "warnings": ["Nothing tests how far the two crystals would react in time, or whether this interface could be grown. Other faces, endings or oxygen contents can give very different values."], "substrate": {"formula": "CuGaS2", "space_group": "I-42d", "lattice_lengths_A": [5.306, 5.306, 10.462], "face": "(101)", "cells_in_the_ending": 1, "outer_planes_before_relaxing": "S, Ga at 0.6 Å, S at 1.2 Å, Ga at 1.8 Å", "on_the_relaxed_bare_face": "each element's outermost atom lies at a depth of 0.0 Å for S, 1.1 Å for Ga and 2.9 Å for Cu", "hse06_gap_eV": 2.18, "r2scan_rvv10_gap_without_spin_orbit_coupling_eV": 1.28, "spin_orbit_coupling_included": true, "bare_ionisation_energy_eV": 6.1, "bare_electron_affinity_eV": 3.92}, "film": {"formula": "ZrO2", "space_group": "Pca2_1", "lattice_lengths_A": [5.272, 5.064, 5.085], "face": "(210)", "cells_in_the_ending": 1, "outer_planes_before_relaxing": "ZrO, ZrO at 0.3 Å, O₃ at 0.7 Å, O₂ at 1.1 Å", "on_the_relaxed_bare_face": "each element's outermost atom lies at a depth of 0.0 Å for O and 0.6 Å for Zr", "note": "The lattice lengths are the unstrained crystal's, and the bare levels the strained film's.", "hse06_gap_eV": 5.5, "r2scan_rvv10_gap_without_spin_orbit_coupling_eV": 4.39, "spin_orbit_coupling_included": true, "bare_ionisation_energy_eV": 7.75, "bare_electron_affinity_eV": 2.25}, "fit": "1 cell of ZrO₂(210) on 2 of CuGaS₂(101), with [001] along [010], in 62.2 Å² and 176 atoms; the film is strained by +4.3% and +2.7% in the plane and −2.0% along its normal", "values": {"valence_offset_eV": -3.3, "conduction_offset_eV": 0.02, "work_of_separation_J_per_m2": 0.99, "shortest_distance_across_A": 1.92, "interface_dipole_eV": -1.65, "alignment": "between types I and II, as the two conduction edges are nearly level"}, "standard_errors": {}, "definitions": {"valence_offset_eV": "The film's valence edge less the substrate's.", "conduction_offset_eV": "The film's conduction edge less the substrate's.", "work_of_separation_J_per_m2": "The energy to part the interface into two relaxed slabs, with the film still strained.", "shortest_distance_across_A": "The shortest distance between an atom of the substrate and one of the film.", "interface_dipole_eV": "How far joining raises the film's levels against the substrate's, from where a common vacuum level puts them."}, "search": ["the learned potential PET-MAD, with D3's dispersion, relaxed 64 placings of 2 pairs of endings, and has a work of separation of 1.09 J/m² for this one", "CuGaS₂ ends, before relaxing and in one cell of its face, in S, Ga at 0.6 Å, S at 1.2 Å, Ga at 1.8 Å", "ZrO₂ ends, before relaxing and in one cell of its face, in ZrO, ZrO at 0.3 Å, O₃ at 0.7 Å, O₂ at 1.1 Å"], "other_endings": ["in the same DFT with CuGaS₂ ending in Cu, S at 0.6 Å, Cu at 1.2 Å, S at 1.8 Å, which ranks 0.11 J/m² behind: valence offset −2.86 eV, conduction offset +0.45 eV, dipole −1.03 eV and work of separation 0.88 J/m², with a bare ionisation energy of 5.91 eV for CuGaS₂ and O–Cu nearest across (its joined cell's furthest atom, of Cu, moved 0.90 Å)"], "bonding": "shortest distance across 1.92 Å (O–Ga, the film's atom first); contacts within 1.17 times their covalent radii and 0.7 Å of both atoms' shortest: O–Ga 3.2 per nm² at 1.92 Å, Zr–S 3.2 per nm² at 2.53–2.54 Å", "structure": {"cell_A": [[5.306, 0.0, 0.0], [0.0, 11.731, 0.0], [0.0, 0.0, 56.0]], "symbols": "Cu S Cu S Ga S Ga S Cu S Cu S Ga S Ga S Cu S Cu S Ga S Ga S Cu S Cu S Ga S Ga S Cu S Cu S Ga S Ga S Cu S Cu S Ga S Ga S Cu S Cu S Ga S Ga S Cu S Cu S Ga S Ga S Cu S Cu S Ga S Ga S Cu S Cu S Ga S Ga S O Zr Zr O O O O O O Zr Zr O O Zr Zr O O O O O O Zr Zr O O Zr Zr O O O O O O Zr Zr O O Zr Zr O O O O O O Zr Zr O O Zr Zr O O O O O O Zr Zr O O Zr Zr O O O O O O Zr Zr O O Zr Zr O O O O O O Zr Zr O O Zr Zr O O O O O O Zr Zr O", "substrate_atoms": 80, "positions_from_the_learned_potential_A": [[2.58, 6.13, 7.64], [3.66, 1.56, 7.08], [5.0, 2.85, 8.29], [4.07, 4.95, 8.59], [2.74, 0.96, 9.04], [1.36, 2.68, 9.75], [2.65, 4.49, 10.34], [3.97, 0.38, 10.92], [0.0, 2.14, 11.5], [3.98, 3.9, 12.1], [0.0, 5.66, 12.69], [1.33, 1.56, 13.28], [2.65, 3.33, 13.87], [1.32, 5.1, 14.46], [0.0, 1.0, 15.06], [3.98, 2.77, 15.65], [0.0, 4.53, 16.24], [1.33, 0.43, 16.83], [2.65, 2.2, 17.42], [1.33, 3.96, 18.01], [2.65, 5.73, 18.6], [3.98, 1.63, 19.2], [0.0, 3.4, 19.79], [3.98, 5.17, 20.38], [2.65, 1.07, 20.97], [1.33, 2.83, 21.56], [2.65, 4.6, 22.15], [3.98, 0.5, 22.74], [0.0, 2.27, 23.34], [3.98, 4.03, 23.93], [0.01, 5.8, 24.51], [1.34, 1.72, 25.11], [2.67, 3.47, 25.77], [1.32, 5.26, 26.27], [0.06, 1.11, 26.9], [3.97, 2.81, 27.54], [5.12, 4.75, 27.96], [1.29, 0.43, 28.68], [2.43, 2.28, 29.23], [1.46, 4.31, 29.39], [5.23, 0.27, 7.64], [1.01, 7.43, 7.08], [2.35, 8.72, 8.29], [1.42, 10.82, 8.59], [0.09, 6.82, 9.04], [4.01, 8.55, 9.75], [5.3, 10.35, 10.34], [1.32, 6.25, 10.92], [2.65, 8.0, 11.5], [1.33, 9.76, 12.1], [2.65, 11.53, 12.69], [3.98, 7.43, 13.28], [0.0, 9.2, 13.87], [3.98, 10.96, 14.46], [2.65, 6.86, 15.06], [1.33, 8.63, 15.65], [2.65, 10.4, 16.24], [3.98, 6.3, 16.83], [0.0, 8.06, 17.42], [3.98, 9.83, 18.01], [0.0, 11.6, 18.6], [1.32, 7.5, 19.2], [2.65, 9.26, 19.79], [1.33, 11.03, 20.38], [0.0, 6.93, 20.97], [3.98, 8.7, 21.56], [0.0, 10.46, 22.15], [1.33, 6.36, 22.74], [2.65, 8.13, 23.34], [1.32, 9.9, 23.93], [2.65, 11.67, 24.52], [3.97, 7.54, 25.12], [0.02, 9.28, 25.73], [4.02, 11.09, 26.22], [2.81, 6.94, 27.01], [1.39, 8.7, 27.45], [2.67, 10.51, 27.96], [4.06, 6.51, 28.87], [0.26, 8.19, 29.38], [4.13, 9.99, 29.6], [4.4, 11.43, 48.91], [0.25, 10.05, 48.1], [3.58, 4.13, 48.25], [4.64, 5.67, 48.92], [4.8, 2.49, 48.19], [2.29, 2.37, 47.98], [4.4, 8.4, 48.0], [1.66, 8.3, 47.91], [1.78, 4.92, 47.63], [0.51, 6.63, 47.58], [3.55, 0.8, 47.46], [1.76, 11.2, 47.31], [4.46, 4.38, 46.48], [0.87, 2.93, 46.64], [3.18, 8.58, 46.37], [4.47, 10.56, 46.44], [4.58, 6.95, 45.95], [1.98, 6.91, 45.68], [4.85, 1.4, 45.82], [2.19, 1.32, 45.6], [1.48, 9.42, 45.31], [0.88, 11.4, 45.28], [3.35, 5.33, 44.97], [1.62, 4.06, 45.03], [4.14, 8.83, 44.32], [0.65, 7.68, 44.23], [3.48, 1.63, 43.96], [4.21, 3.53, 43.97], [4.75, 11.59, 43.68], [2.11, 11.47, 43.48], [4.76, 6.02, 43.52], [2.1, 5.91, 43.32], [1.56, 2.24, 43.02], [0.79, 4.17, 43.03], [3.43, 9.91, 42.74], [1.58, 8.69, 42.73], [4.23, 1.69, 41.97], [0.78, 0.47, 41.96], [3.45, 6.21, 41.67], [4.21, 8.13, 41.68], [4.75, 4.47, 41.39], [2.11, 4.36, 41.18], [4.76, 10.64, 41.23], [2.1, 10.52, 41.03], [1.56, 6.86, 40.73], [0.79, 8.78, 40.74], [3.43, 2.79, 40.45], [1.58, 1.58, 40.44], [4.23, 6.3, 39.68], [0.78, 5.08, 39.67], [3.45, 10.83, 39.38], [4.21, 1.02, 39.39], [4.75, 9.09, 39.09], [2.11, 8.97, 38.89], [4.76, 3.52, 38.94], [2.1, 3.41, 38.74], [1.56, 11.47, 38.44], [0.79, 1.67, 38.45], [3.43, 7.41, 38.16], [1.58, 6.19, 38.14], [4.23, 10.92, 37.39], [0.78, 9.7, 37.38], [3.45, 3.71, 37.09], [4.21, 5.63, 37.1], [4.75, 1.97, 36.8], [2.11, 1.86, 36.6], [4.76, 8.14, 36.65], [2.08, 8.05, 36.44], [1.63, 4.36, 36.07], [0.8, 6.27, 36.2], [3.32, 0.23, 35.94], [1.53, 10.73, 35.79], [4.36, 3.83, 35.07], [0.73, 2.54, 35.07], [3.46, 8.29, 34.83], [4.16, 10.16, 34.82], [4.79, 6.65, 34.53], [2.1, 6.53, 34.41], [4.67, 0.91, 34.51], [1.98, 0.9, 34.19], [1.65, 9.0, 33.54], [0.62, 10.97, 33.8], [3.41, 5.06, 33.67], [2.06, 3.42, 33.57], [4.13, 8.27, 32.72], [0.76, 7.06, 32.74], [3.36, 1.16, 32.64], [4.92, 2.54, 32.53], [4.36, 11.16, 32.35], [1.82, 11.25, 32.11], [4.89, 5.32, 32.3], [2.09, 5.58, 32.1], [2.5, 2.25, 31.11], [1.01, 3.78, 31.85], [2.87, 9.58, 31.81], [1.28, 8.2, 30.98]], "relaxed_positions_A": [[2.58, 6.13, 7.64], [3.66, 1.56, 7.08], [5.0, 2.85, 8.29], [4.07, 4.95, 8.59], [2.74, 0.96, 9.04], [1.36, 2.68, 9.75], [2.65, 4.49, 10.34], [3.97, 0.38, 10.92], [0.0, 2.14, 11.5], [3.98, 3.9, 12.1], [0.0, 5.66, 12.69], [1.33, 1.56, 13.28], [2.65, 3.33, 13.87], [1.32, 5.1, 14.46], [0.0, 1.0, 15.06], [3.98, 2.77, 15.65], [0.0, 4.53, 16.24], [1.33, 0.43, 16.83], [2.65, 2.2, 17.42], [1.33, 3.96, 18.01], [2.65, 5.73, 18.6], [3.98, 1.63, 19.2], [0.0, 3.4, 19.79], [3.98, 5.17, 20.38], [2.65, 1.07, 20.97], [1.33, 2.83, 21.56], [2.65, 4.6, 22.15], [3.98, 0.5, 22.74], [0.0, 2.27, 23.34], [3.98, 4.03, 23.93], [0.01, 5.81, 24.5], [1.33, 1.7, 25.11], [2.66, 3.47, 25.74], [1.31, 5.26, 26.27], [0.04, 1.1, 26.91], [3.96, 2.82, 27.53], [5.1, 4.76, 27.93], [1.28, 0.45, 28.71], [2.45, 2.29, 29.21], [1.42, 4.29, 29.4], [5.23, 0.27, 7.64], [1.01, 7.43, 7.08], [2.35, 8.72, 8.29], [1.42, 10.82, 8.59], [0.09, 6.82, 9.04], [4.01, 8.55, 9.75], [5.3, 10.35, 10.34], [1.32, 6.25, 10.92], [2.65, 8.0, 11.5], [1.33, 9.76, 12.1], [2.65, 11.53, 12.69], [3.98, 7.43, 13.28], [0.0, 9.2, 13.87], [3.98, 10.96, 14.46], [2.65, 6.86, 15.06], [1.33, 8.63, 15.65], [2.65, 10.4, 16.24], [3.98, 6.3, 16.83], [0.0, 8.06, 17.42], [3.98, 9.83, 18.01], [0.0, 11.6, 18.6], [1.32, 7.5, 19.2], [2.65, 9.26, 19.79], [1.33, 11.03, 20.38], [0.0, 6.93, 20.97], [3.98, 8.7, 21.56], [0.0, 10.46, 22.15], [1.33, 6.36, 22.74], [2.65, 8.13, 23.34], [1.32, 9.9, 23.93], [2.65, 11.67, 24.5], [3.97, 7.54, 25.13], [0.01, 9.29, 25.71], [4.01, 11.1, 26.23], [2.77, 6.94, 27.0], [1.38, 8.71, 27.45], [2.64, 10.53, 27.95], [4.04, 6.51, 28.89], [0.25, 8.18, 29.36], [4.11, 9.98, 29.61], [4.38, 11.44, 48.91], [0.22, 10.05, 48.1], [3.56, 4.14, 48.25], [4.62, 5.68, 48.91], [4.78, 2.49, 48.19], [2.26, 2.37, 47.98], [4.37, 8.4, 48.0], [1.63, 8.3, 47.91], [1.76, 4.93, 47.62], [0.48, 6.64, 47.58], [3.52, 0.81, 47.45], [1.73, 11.21, 47.31], [4.43, 4.39, 46.48], [0.84, 2.93, 46.63], [3.15, 8.59, 46.36], [4.44, 10.57, 46.43], [4.55, 6.95, 45.94], [1.96, 6.92, 45.68], [4.83, 1.41, 45.82], [2.16, 1.32, 45.6], [1.46, 9.42, 45.3], [0.86, 11.4, 45.28], [3.32, 5.34, 44.97], [1.6, 4.06, 45.03], [4.12, 8.84, 44.31], [0.63, 7.68, 44.23], [3.45, 1.64, 43.96], [4.19, 3.54, 43.97], [4.73, 11.59, 43.67], [2.08, 11.48, 43.47], [4.73, 6.03, 43.52], [2.07, 5.91, 43.32], [1.53, 2.25, 43.02], [0.77, 4.17, 43.03], [3.4, 9.91, 42.74], [1.55, 8.7, 42.72], [4.2, 1.69, 41.97], [0.75, 0.47, 41.96], [3.42, 6.21, 41.67], [4.19, 8.14, 41.68], [4.73, 4.48, 41.38], [2.08, 4.36, 41.18], [4.73, 10.64, 41.23], [2.07, 10.53, 41.02], [1.53, 6.86, 40.72], [0.77, 8.79, 40.74], [3.4, 2.8, 40.45], [1.55, 1.58, 40.43], [4.2, 6.31, 39.68], [0.75, 5.09, 39.67], [3.42, 10.83, 39.38], [4.19, 1.02, 39.39], [4.73, 9.09, 39.09], [2.08, 8.98, 38.89], [4.73, 3.53, 38.94], [2.07, 3.41, 38.73], [1.53, 11.48, 38.43], [0.77, 1.67, 38.45], [3.4, 7.41, 38.16], [1.55, 6.2, 38.14], [4.2, 10.92, 37.39], [0.75, 9.7, 37.38], [3.42, 3.71, 37.08], [4.19, 5.64, 37.1], [4.73, 1.98, 36.8], [2.08, 1.86, 36.6], [4.73, 8.14, 36.65], [2.06, 8.05, 36.45], [1.61, 4.37, 36.07], [0.78, 6.28, 36.18], [3.29, 0.23, 35.93], [1.51, 10.72, 35.8], [4.35, 3.85, 35.09], [0.69, 2.55, 35.03], [3.43, 8.3, 34.82], [4.13, 10.16, 34.82], [4.77, 6.66, 34.53], [2.08, 6.54, 34.4], [4.66, 0.9, 34.53], [1.97, 0.89, 34.19], [1.63, 9.0, 33.55], [0.6, 10.97, 33.78], [3.41, 5.07, 33.67], [2.08, 3.4, 33.57], [4.12, 8.28, 32.72], [0.75, 7.07, 32.72], [3.35, 1.18, 32.65], [4.96, 2.56, 32.64], [4.36, 11.18, 32.36], [1.82, 11.24, 32.11], [4.9, 5.32, 32.31], [2.09, 5.57, 32.11], [2.53, 2.26, 31.12], [1.01, 3.79, 31.84], [2.87, 9.58, 31.79], [1.26, 8.2, 30.99]], "largest_force_eV_per_A": 0.072}, "notes_on_the_results": {"warnings": ["In the slab of ZrO₂, the elements' potentials have shifted from the bulk's by amounts that differ by 0.29 eV, and their mean places its edges."]}, "run_times": ["structure search with the learned potential PET-MAD and D3 (176 atoms): 463 s on 16 vCPUs (AMD EPYC).", "r²SCAN+rVV10 potentials and edges of a bulk crystal in our DFT code, 2 runs (8 to 12 atoms): 7 to 8 s each on 16 vCPUs (AMD EPYC, Intel Xeon).", "HSE06 band edges of a bulk crystal in our DFT code, 2 runs (8 to 12 atoms): 8 to 11 s each on 16 vCPUs (AMD EPYC).", "r²SCAN+rVV10 relaxation of a slab in our DFT code, 5 runs (80 to 176 atoms): 67 to 1,116 s each on 16 vCPUs (AMD EPYC).", "r²SCAN+rVV10 single point of a slab in our DFT code, 5 runs (80 to 176 atoms): 32 to 269 s each on 16 vCPUs (AMD EPYC)."]}